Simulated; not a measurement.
{"formula": "La6InGe2S14", "space_group": "P3", "property": "plasma frequency and Fermi velocity", "method": {"name": "r²SCAN", "program": "The DFT code and BoltzTraP2 26.3.1", "known_error": "In our tests on 28 metals, its plasma frequencies missed the measured ones by 13% in the median and were mostly too high, most of all in the magnets Fe and FeSn, at 1.7 and 2.6 times the measured."}, "notes": ["BoltzTraP2 interpolated the bands from 233 irreducible k-points. The sums over the Fermi surface are at 300 K, without spin–orbit coupling. The plasma frequency is Drude's, unscreened. All electrons are taken to have one mean free path λ, which isn't calculated. Correlations that make electrons heavier are left out."], "caution": "The crystal's structure or ground state is in some doubt; see the notes after the results.", "values": {"plasma_frequency_eV": 0.77, "rms_fermi_velocity_1e5_m_per_s": 1.87, "resistivity_times_mean_free_path_1e-16_ohm_m2": 160, "lowest_plasma_frequency_eV": 0.44, "highest_plasma_frequency_eV": 1.18, "resistivity_times_mean_free_path_along_best_axis_1e-16_ohm_m2": 67.4, "resistivity_times_mean_free_path_along_worst_axis_1e-16_ohm_m2": 511}, "structure": {"cell": {"a": 10.357, "c": 5.97}, "sites": [["La", "3d", 0.1343, 0.3678, 0], ["La", "3d", 0.3624, 0.2324, 0.4851], ["In", "1a", 0, 0, 0.7668], ["Ge", "1b", "1/3", "2/3", 0.4248], ["Ge", "1c", "2/3", "1/3", 0.902], ["S", "1b", "1/3", "2/3", 0.8075], ["S", "1c", "2/3", "1/3", 0.2707], ["S", "3d", 0.0906, 0.2472, 0.5286], ["S", "3d", 0.1004, 0.5834, 0.2665], ["S", "3d", 0.2474, 0.1585, 1.0004], ["S", "3d", 0.5225, 0.1081, 0.7548]], "relaxed_in": "r²SCAN", "starting_structure": "a guess, made by putting other elements into another crystal's structure, and relaxing or resizing it with learned potentials"}, "ground_state": {"method": "r²SCAN", "program": "dft", "energy_above_hull_meV_per_atom": 42, "magnetic_order": "none"}, "notes_on_the_results": {"notes": ["The plasma frequency is 0.44 eV in the ab plane and 1.18 along c, with a root mean square of 0.77. On their own k-mesh, these sums have 0.16 states per eV and atom at the Fermi level.", "The resistivity times λ is 511 × 10⁻¹⁶ Ω m² in the ab plane and 67.4 along c, with a harmonic mean of 160.", "The remaining notes are on the crystal's structure and ground state.", "The ground state's Fermi level lies about 0.2 eV above a gap of about 2.1 eV, with 1 electron between them for every 23 atoms. A functional without exact exchange, or a high symmetry, can spread out a carrier that the real crystal traps."]}, "run_times": {"this_property": ["r²SCAN single point with band energies, 5 runs (23 atoms, 112 k-points): from 26 s (bands at 34 k-points) to 2.0 min (bands at 320 k-points) on 16 vCPUs (AMD EPYC), summing to 6.6 min.", "BoltzTraP2, band interpolation and Boltzmann transport, 3 runs (23 atoms, 4 bands): from 2 s (34 irreducible k-points) to 2 s (233 irreducible k-points) on 4 vCPUs (AMD EPYC), summing to 6 s.", "Together these used 1.8 vCPU-hours."]}}